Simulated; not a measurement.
{"property": "local vibrational modes of a defect", "host": "monoclinic HfO₂", "formula": "HfO2", "defect": "P on a site of Hf", "symbol": "P_Hf", "charge": "+1", "space_group_of_the_host": "P2_1/c", "series": ["Local modes of an atom on a site of Hf in monoclinic HfO₂", "Local modes of P_Hf in monoclinic HfO₂, by charge", "Local modes of P_Hf(+1) across hosts"], "method": "Every value is calculated by DFT, and not measured, in the plane-wave PAW program VASP 6.6.1, and is in the meta-GGA r²SCAN unless it's under another method's name. The cell has 96 sites, on the lattice of r²SCAN in our DFT code, with one mean-value k-point, a cutoff of 500 eV and the PAW files Hf_sv_GW, O_GW_new and P_GW. Its charge has a uniform background, and its forces no correction for that. Each run began with a rough one in PBEsol, from neutral atoms, whose mismatch in charge can set off a BRMIX warning there. The form and spin that it starts from were the lowest at this charge in HSE06, in a search of many sites, shapes and spins in our DFT code, in which this charge is stable for some Fermi levels. That leaves out states whose carrier spreads into the host's bands. Such a search misses a lower form in about 4% of cases. r²SCAN relaxed that start, and moved the light atom (P#1) by ±0.02 Å along three axes. The other force constants began as the perfect supercell's in r²SCAN, with guessed springs for new bonds. Those that a local mode needs were then calculated, by further moves along it, until at least 95% of it lay along calculated moves. That analysis is by our own code. To compare methods, the screened hybrid HSE06 and the GGAs PBEsol and RPBE were each set to relax the defect in that cell, and to move it there along the highest of those modes, up to three (only the highest of a degenerate set), allowing for a small change in their shape. All keep that one lattice. Each method's own would change its values. There is no dispersion term, spin–orbit coupling, temperature or zero-point expansion of the lattice.", "lab_check": "For modes of heavier atoms, r²SCAN passed a check against 45 measured lines in semiconductors, with none in an oxide. It found no mode for one. Its harmonic values of the rest were 2.0% off on average and 9% at worst, and its changes between defects in one host were 8% off, with the right sign in 269 of the 270 that were over 3%. HSE06 was about 2% off, and PBEsol and RPBE 3 to 4% too low. Over both H and heavier atoms, 45 isotope shifts were 4.6% off. Most of the measured lines were read in abstracts, reviews and tables, and no mode in a gap of the host's bands was among them.", "known_error": "In 95 defects in oxides, nitrides and other crystals with wide gaps, a cell of about twice this size changed local modes by 0.5% on average and 2.6% at most, but for one that relaxed otherwise. A 2×2×2 k-mesh changed those of about 120 defects by 0.2% on average and 3% at most. Harder PAW files at 950 eV changed 115 defects' modes by 0.5% on average and 7% at most. Moving every atom changed three defects' by at most 0.2%. A mode near a band's edge can count as local in one cell and not in another, and one can be missed if it's weakly localised, above all in a gap, or if it lies mostly on a displaced neighbour. Under 1,000 cm⁻¹ HSE06's values, which come from its forces, are now and then rough. ", "definitions": "A local mode here lies outside the perfect crystal's phonon bands (over 1% above their top, or in a gap and 2.5% clear of them), and has at least 30% of its kinetic energy on the light atoms and their neighbours. The defect's other atoms may have modes of their own, which are given apart, and only where they were calculated and lie over 2% above the bands. The point group is that of the atoms within about 3 Å of the defect, to 0.05 Å. Modes that it makes degenerate are given as one, at their mean, since the cell's shape and its k-points can split them, and can lower the point group too. Wavenumbers are harmonic unless they're called anharmonic, and are for each element's commonest isotope. Whether a mode shows in infrared absorption or Raman scattering isn't calculated. A light atom's force constants and own wavenumbers are with every other atom held, along its three principal axes, and aren't lines of a spectrum. Its quartiles are those of the wavenumbers among which its kinetic energy along that axis is shared once all atoms move. Inside the host's bands these are rough, since they rest mostly on the perfect crystal's force constants, and are no sharp lines. A small v is a vacancy.", "structure_in_r²SCAN": {"shape": "One P lies 0.69 Å from a 7-fold site of Hf, with 4 O at 1.53 to 1.59 Å. Of the host's other atoms, these have drawn apart: Hf–O from 2.24 to 2.99 Å.", "point_group": "C1", "atoms_Å": {"P#1": "0.000 0.000 0.000", "O#2": "-1.022 -0.822 -0.796", "O#3": "0.458 1.297 -0.736", "O#4": "1.237 -0.929 0.210", "O#5": "-0.076 0.493 1.514"}, "largest_force_left_eV/Å": 0.008}, "electrons_in_r²SCAN": {"net_spin_μB": 0, "least_gap_within_one_spin_at_the_k_point_eV": 4.76, "energies_of_other_net_spins_above_it_unrelaxed_eV": {"2 μB": 4.8}}, "top_of_the_host's_phonon_bands_in_r²SCAN": "820 cm⁻¹, from the force constants of a perfect cell of 144 sites. Those lack the long-range field of the longest longitudinal optical waves, which may lie higher, or in a gap. Without that field a gap among the optical bands can also close, and a mode in it then isn't listed.", "local_modes": [{"r²SCAN_wavenumber_cm⁻¹": 1028, "degeneracy": 1, "lies": "25% above the host's phonon bands", "shares_of_its_kinetic_energy": {"P#1": 0.38, "O#4": 0.32, "O#2": 0.18, "O#5": 0.07, "O#3": 0.02}, "moves_for_a_longest_of_1": {"P#1": "-0.65 -0.14 -0.40", "O#2": "0.53 0.38 0.37", "O#3": "0.09 0.22 -0.12", "O#4": "0.77 -0.64 0.02", "O#5": "-0.07 0.19 0.42"}, "changes_of_bonds_with_those_moves": {"P#1–O#2": -1.47, "P#1–O#3": 0.39, "P#1–O#4": 1.48, "P#1–O#5": 0.86}, "by_method_cm⁻¹": {"r²SCAN": 1028, "HSE06": 1055, "PBEsol": 997, "RPBE": 1000, "r²SCAN with harder PAW files at 950 eV": 1033}, "methods'_range_as_%_of_their_mean": 5.7}, {"r²SCAN_wavenumber_cm⁻¹": 1012, "degeneracy": 1, "lies": "23% above the host's phonon bands", "shares_of_its_kinetic_energy": {"P#1": 0.34, "O#4": 0.34, "O#2": 0.17, "O#3": 0.1}, "moves_for_a_longest_of_1": {"P#1": "0.06 0.72 0.06", "O#2": "-0.50 -0.37 -0.34", "O#3": "-0.16 -0.44 0.27", "O#4": "0.76 -0.65 0.03", "O#5": "-0.05 0.00 -0.03"}, "changes_of_bonds_with_those_moves": {"P#1–O#2": 1.16, "P#1–O#3": -1.12, "P#1–O#4": 1.37, "P#1–O#5": -0.3}, "by_method_cm⁻¹": {"r²SCAN": 1012, "HSE06": 1025, "PBEsol": 981, "RPBE": 979, "r²SCAN with harder PAW files at 950 eV": 1016}, "methods'_range_as_%_of_their_mean": 4.6}, {"r²SCAN_wavenumber_cm⁻¹": 953, "degeneracy": 1, "lies": "16% above the host's phonon bands", "motion": "It mainly stretches O#3–P#1.", "shares_of_its_kinetic_energy": {"O#3": 0.54, "P#1": 0.2, "O#2": 0.14, "O#4": 0.08}, "moves_for_a_longest_of_1": {"P#1": "0.00 -0.17 0.41", "O#2": "-0.36 -0.24 -0.27", "O#3": "0.24 0.80 -0.55", "O#4": "0.30 -0.25 0.00", "O#5": "-0.04 0.03 0.02"}, "changes_of_bonds_with_those_moves": {"P#1–O#2": 0.63, "P#1–O#3": 1.33, "P#1–O#4": 0.23, "P#1–O#5": -0.31}, "isotopes_in_r²SCAN": [{"change": "¹⁸O in place of ¹⁶O at O#3", "wavenumber_cm⁻¹": 922, "shift_cm⁻¹": -31.1}], "by_method_cm⁻¹": {"r²SCAN": 953, "HSE06": 970, "PBEsol": 924, "RPBE": 926, "r²SCAN with harder PAW files at 950 eV": 956}, "methods'_range_as_%_of_their_mean": 4.9}, {"r²SCAN_wavenumber_cm⁻¹": 862, "degeneracy": 1, "lies": "5% above the host's phonon bands, but so near them that the longest longitudinal optical waves, which the cell lacks, may reach it", "motion": "It mainly stretches O#5–P#1.", "shares_of_its_kinetic_energy": {"O#5": 0.58, "P#1": 0.25, "O#2": 0.07}, "moves_for_a_longest_of_1": {"P#1": "0.33 -0.10 -0.32", "O#2": "-0.30 -0.16 -0.12", "O#3": "-0.04 0.06 -0.05", "O#4": "-0.06 0.00 -0.04", "O#5": "-0.29 0.36 0.89"}, "changes_of_bonds_with_those_moves": {"P#1–O#2": 0.34, "P#1–O#3": -0.11, "P#1–O#4": -0.33, "P#1–O#5": 1.32}, "isotopes_in_r²SCAN": [{"change": "¹⁸O in place of ¹⁶O at O#5", "wavenumber_cm⁻¹": 834, "shift_cm⁻¹": -28.4}]}], "light_atoms_in_r²SCAN": [{"atom": "P#1", "neighbours_Å": {"O#2": 1.534, "O#3": 1.56, "O#4": 1.561, "O#5": 1.594}, "principal_axes": [{"axis": "-0.66 -0.47 -0.59", "force_constant_eV/Å²": 65.9, "own_wavenumber_cm⁻¹": 761, "quartiles_cm⁻¹": [310, 700, 1030]}, {"axis": "0.23 -0.87 0.44", "force_constant_eV/Å²": 56.6, "own_wavenumber_cm⁻¹": 705, "quartiles_cm⁻¹": [360, 600, 1010]}, {"axis": "0.72 -0.15 -0.68", "force_constant_eV/Å²": 43.1, "own_wavenumber_cm⁻¹": 615, "quartiles_cm⁻¹": [260, 510, 860]}]}], "bonds_by_method_Å": {"mean from P#1 to O#2, O#3, O#4 and O#5": {"r²SCAN": 1.562, "HSE06": 1.558, "PBEsol": 1.575, "RPBE": 1.578, "r²SCAN with harder PAW files at 950 eV": 1.559}}, "host_crystal": {"primitive_cell_Å": ["5.1136 0.0000 -0.0068", "0.0000 5.1816 0.0000", "-0.8647 0.0000 5.2237"], "supercell_matrices": {"96 sites": [[0, 0, -2], [2, 0, 1], [-1, -2, 0]]}}, "run_times": ["r²SCAN relaxation, force constants and local modes, in VASP, in the small cell (96 atoms): 4,339 s on 16 vCPUs (AMD EPYC).", "HSE06 relaxation and displacements, in VASP, in the small cell (96 atoms): 10,350 s on 32 vCPUs (AMD EPYC).", "PBEsol relaxation and displacements, in VASP, in the small cell (96 atoms): 1,708 s on 16 vCPUs (AMD EPYC).", "RPBE relaxation and displacements, in VASP, in the small cell (96 atoms): 1,101 s on 16 vCPUs (Intel Xeon).", "r²SCAN relaxation and displacements, in VASP, in the small cell, with harder PAW files at 950 eV (96 atoms): 9,816 s on 16 vCPUs (AMD EPYC).", "r²SCAN single point at another spin, in VASP, in the small cell (96 atoms): 296 s on 32 vCPUs (AMD EPYC)."]}